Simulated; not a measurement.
{"formula": "La2PtAl6Si4", "space_group": "R-3m", "property": "plasma frequency and Fermi velocity", "method": {"name": "r²SCAN", "program": "The DFT code and BoltzTraP2 26.3.1", "known_error": "In our tests on 28 metals, its plasma frequencies missed the measured ones by 13% in the median and were mostly too high, most of all in the magnets Fe and FeSn, at 1.7 and 2.6 times the measured."}, "notes": ["BoltzTraP2 interpolated the bands from 1633 irreducible k-points. The sums over the Fermi surface are at 300 K, without spin–orbit coupling. The plasma frequency is Drude's, unscreened. All electrons are taken to have one mean free path λ, which isn't calculated. Correlations that make electrons heavier are left out."], "structure": {"cell": {"a": 4.195, "c": 53.086}, "sites": [["La", "6c", 0, 0, 0.4326], ["Pt", "3a", 0, 0, 0], ["Al", "6c", 0, 0, 0.0476], ["Al", "6c", 0, 0, 0.1842], ["Al", "6c", 0, 0, 0.3193], ["Si", "6c", 0, 0, 0.1365], ["Si", "6c", 0, 0, 0.2695]], "relaxed_in": "r²SCAN", "starting_structure": "a guess, made by putting other elements into another crystal's structure, and relaxing or resizing it with learned potentials"}, "values": {"plasma_frequency_eV": 3.6, "rms_fermi_velocity_1e5_m_per_s": 6.5, "resistivity_times_mean_free_path_1e-16_ohm_m2": 25.6, "lowest_plasma_frequency_eV": 1.99, "highest_plasma_frequency_eV": 4.18, "resistivity_times_mean_free_path_along_best_axis_1e-16_ohm_m2": 19.3, "resistivity_times_mean_free_path_along_worst_axis_1e-16_ohm_m2": 72.9}, "ground_state": {"method": "r²SCAN", "program": "dft", "energy_above_hull_meV_per_atom": 5, "magnetic_order": "none"}, "notes_on_the_results": {"notes": ["The plasma frequency is 4.18 eV in the ab plane and 1.99 along c, with a root mean square of 3.60. On their own k-mesh, these sums have 0.24 states per eV and atom at the Fermi level.", "The resistivity times λ is 19.3 × 10⁻¹⁶ Ω m² in the ab plane and 72.9 along c, with a harmonic mean of 25.6."]}, "run_times": {"this_property": ["r²SCAN single point with band energies, 9 runs (13 atoms, 196 k-points): from 8 s (bands at 40 k-points) to 47 s (bands at 1,633 k-points) on 16 vCPUs (AMD EPYC), summing to 3.3 min.", "BoltzTraP2, band interpolation and Boltzmann transport, 5 runs (13 atoms, 5 bands): from 3 s (40 irreducible k-points) to 15 s (1,633 irreducible k-points) on 4 vCPUs (AMD EPYC), summing to 31 s.", "Together these used 54 vCPU-minutes."]}}